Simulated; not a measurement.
{"property": "local vibrational modes of a defect", "host": "bixbyite Y₂O₃", "formula": "Y2O3", "defect": "Hf on a site of Y paired with an interstitial O", "symbol": "Hf_Y–O_i", "charge": "-1", "space_group_of_the_host": "Ia-3", "series": ["Local modes of an interstitial O paired with another defect, in bixbyite Y₂O₃", "Local modes of Hf_Y–O_i in bixbyite Y₂O₃, by charge", "Local modes of Hf_Y–O_i(-1) across hosts"], "method": "Every value is calculated by DFT, and not measured, in the plane-wave PAW program VASP 6.6.1, and is in the meta-GGA r²SCAN unless it's under another method's name. The cell has 80 sites, on the lattice of r²SCAN in our DFT code, with one mean-value k-point, a cutoff of 500 eV and the PAW files Hf_sv_GW, O_GW_new and Y_sv. Its charge has a uniform background, and its forces no correction for that. Each run began with a rough one in PBEsol, from neutral atoms, whose mismatch in charge can set off a BRMIX warning there. The form and spin that it starts from were the lowest at this charge in HSE06, in a search of many sites, shapes and spins in our DFT code, on an earlier build, in which this charge is stable for some Fermi levels. That leaves out states whose carrier spreads into the host's bands. Such a search misses a lower form in about 4% of cases. r²SCAN relaxed that start, and moved the light atom (O#1) by ±0.02 Å along three axes. The other force constants began as the perfect supercell's in r²SCAN, with guessed springs for new bonds. Those that a local mode needs were then calculated, by further moves along it, until at least 95% of it lay along calculated moves. That analysis is by our own code. To compare methods, the screened hybrid HSE06 and the GGAs PBEsol and RPBE were each set to relax the defect in that cell, and to move it there along the highest of those modes, up to three (only the highest of a degenerate set), allowing for a small change in their shape. All keep that one lattice. Each method's own would change its values. There is no dispersion term, spin–orbit coupling, temperature or zero-point expansion of the lattice.", "lab_check": "For modes of heavier atoms, r²SCAN passed a check against 45 measured lines in semiconductors, with none in an oxide. It found no mode for one. Its harmonic values of the rest were 2.0% off on average and 9% at worst, and its changes between defects in one host were 8% off, with the right sign in 269 of the 270 that were over 3%. HSE06 was about 2% off, and PBEsol and RPBE 3 to 4% too low. Over both H and heavier atoms, 45 isotope shifts were 4.6% off. Most of the measured lines were read in abstracts, reviews and tables, and no mode in a gap of the host's bands was among them.", "known_error": "In 95 defects in oxides, nitrides and other crystals with wide gaps, a cell of about twice this size changed local modes by 0.5% on average and 2.6% at most, but for one that relaxed otherwise. A 2×2×2 k-mesh changed those of about 120 defects by 0.2% on average and 3% at most. Harder PAW files at 950 eV changed 115 defects' modes by 0.5% on average and 7% at most. Moving every atom changed three defects' by at most 0.2%. A mode near a band's edge can count as local in one cell and not in another, and one can be missed if it's weakly localised, above all in a gap, or if it lies mostly on a displaced neighbour. Under 1,000 cm⁻¹ HSE06's values, which come from its forces, are now and then rough. ", "definitions": "A local mode here lies outside the perfect crystal's phonon bands (over 1% above their top, or in a gap and 2.5% clear of them), and has at least 30% of its kinetic energy on the light atoms and their neighbours. The defect's other atoms may have modes of their own, which are given apart, and only where they were calculated and lie over 2% above the bands. The point group is that of the atoms within about 3 Å of the defect, to 0.05 Å. Modes that it makes degenerate are given as one, at their mean, since the cell's shape and its k-points can split them, and can lower the point group too. Wavenumbers are harmonic unless they're called anharmonic, and are for each element's commonest isotope. Whether a mode shows in infrared absorption or Raman scattering isn't calculated. A light atom's force constants and own wavenumbers are with every other atom held, along its three principal axes, and aren't lines of a spectrum. Its quartiles are those of the wavenumbers among which its kinetic energy along that axis is shared once all atoms move. Inside the host's bands these are rough, since they rest mostly on the perfect crystal's force constants, and are no sharp lines. A small v is a vacancy.", "structure_in_r²SCAN": {"shape": "One O lies between the sites, with 1 Hf at 2.06 Å, 3 Y at 2.25 to 2.29 Å and 6 O at 2.49 to 2.72 Å. One Hf lies on a 6-fold site of Y, with 7 O at 2.06 to 2.45 Å. Those two atoms are 2.06 Å apart.", "point_group": "C1", "atoms_Å": {"O#1": "0.000 0.000 0.000", "Hf#2": "-1.345 1.221 -0.966", "Y#3": "1.388 -1.111 -1.382", "Y#4": "-1.004 -1.490 1.381", "Y#5": "1.361 1.251 1.350", "O#6": "-2.443 0.065 0.485", "O#7": "0.019 0.601 -2.456", "O#8": "0.039 2.573 -0.126", "O#9": "0.585 -2.581 0.108", "O#10": "-0.007 0.012 2.711", "O#11": "2.710 -0.120 0.119", "O#12": "0.504 -0.074 5.462"}, "largest_force_left_eV/Å": 0.01}, "electrons_in_r²SCAN": {"net_spin_μB": 0, "least_gap_within_one_spin_at_the_k_point_eV": 4.67, "energies_of_other_net_spins_above_it_unrelaxed_eV": {"2 μB": 4.87}}, "top_of_the_host's_phonon_bands_in_r²SCAN": "619 cm⁻¹, from the force constants of a perfect cell of 160 sites. Those lack the long-range field of the longest longitudinal optical waves, which may lie higher, or in a gap. Without that field a gap among the optical bands can also close, and a mode in it then isn't listed.", "local_modes": [{"r²SCAN_wavenumber_cm⁻¹": 685, "degeneracy": 1, "lies": "11% above the host's phonon bands", "motion": "It mainly stretches Hf#2–O#1.", "shares_of_its_kinetic_energy": {"O#1": 0.36, "O#7": 0.26, "O#8": 0.17, "O#6": 0.06}, "moves_for_a_longest_of_1": {"O#1": "0.62 -0.65 0.44", "O#6": "-0.33 -0.13 0.22", "O#7": "0.50 -0.04 -0.68", "O#8": "0.41 0.54 0.14", "O#9": "0.01 0.20 -0.05", "O#10": "0.05 -0.05 -0.08", "O#11": "-0.15 -0.02 -0.05", "O#12": "0.03 0.06 0.11"}, "changes_of_bonds_with_those_moves": {"O#1–Hf#2": 1.03, "O#1–Y#3": -0.46, "O#1–Y#4": -0.44, "O#1–Y#5": -0.29, "O#1–O#6": 0.9, "O#1–O#7": 1.23, "O#1–O#8": 1.21, "O#1–O#9": -0.99, "O#1–O#10": -0.52, "O#1–O#11": -0.81}, "direction_of_O#1's_move": "9° from a ⟨111⟩ direction", "isotopes_in_r²SCAN": [{"change": "¹⁸O in place of ¹⁶O at O#1", "wavenumber_cm⁻¹": 672, "shift_cm⁻¹": -12.2}], "by_method_cm⁻¹": {"r²SCAN": 685, "HSE06": 688, "PBEsol": 660, "RPBE": 669}, "methods'_range_as_%_of_their_mean": 4.1}, {"r²SCAN_wavenumber_cm⁻¹": 638, "degeneracy": 1, "lies": "3% above the host's phonon bands, but so near them that the longest longitudinal optical waves, which the cell lacks, may reach it", "shares_of_its_kinetic_energy": {"O#6": 0.31, "O#1": 0.2, "O#9": 0.08, "O#7": 0.06, "O#11": 0.04, "O#10": 0.03}, "moves_for_a_longest_of_1": {"O#1": "0.65 0.02 -0.47", "Y#4": "0.01 -0.05 0.02", "O#6": "-0.89 0.44 0.10", "O#7": "-0.14 -0.07 0.42", "O#8": "-0.07 -0.11 -0.01", "O#9": "0.04 0.37 -0.34", "O#10": "0.04 0.20 0.23", "O#11": "-0.30 -0.03 -0.16", "O#12": "-0.02 -0.02 -0.09"}, "changes_of_bonds_with_those_moves": {"O#1–Hf#2": 0.19, "O#1–Y#3": -0.71, "O#1–Y#4": 0.63, "O#1–Y#5": -0.12, "O#1–O#6": 1.64, "O#1–O#7": -0.9, "O#1–O#8": -0.16, "O#1–O#9": -0.47, "O#1–O#10": 0.71, "O#1–O#11": -0.94}, "direction_of_O#1's_move": "9° from a ⟨110⟩ direction", "isotopes_in_r²SCAN": [{"change": "¹⁸O in place of ¹⁶O at O#1", "wavenumber_cm⁻¹": 633, "shift_cm⁻¹": -5.6}, {"change": "¹⁸O in place of ¹⁶O at O#6", "wavenumber_cm⁻¹": 632, "shift_cm⁻¹": -6.2}], "by_method_cm⁻¹": {"r²SCAN": 638, "HSE06": 638, "PBEsol": 614, "RPBE": 628}, "methods'_range_as_%_of_their_mean": 3.9}, {"r²SCAN_wavenumber_cm⁻¹": 629, "degeneracy": 1, "lies": "2% above the host's phonon bands, but so near them that the longest longitudinal optical waves, which the cell lacks, may reach it", "motion": "It's mostly a motion of other atoms, with under a tenth of its kinetic energy on O#1.", "shares_of_its_kinetic_energy": {"O#9": 0.18, "O#12": 0.07, "O#6": 0.06, "O#8": 0.06, "O#7": 0.05, "O#11": 0.04}, "moves_for_a_longest_of_1": {"O#1": "0.18 0.01 0.09", "Y#3": "-0.01 0.04 -0.07", "O#6": "-0.52 0.12 0.19", "O#7": "-0.26 0.03 0.45", "O#8": "0.36 0.41 0.10", "O#9": "0.17 -0.74 0.65", "O#10": "0.14 -0.19 -0.07", "O#11": "0.25 -0.04 0.40", "O#12": "0.16 -0.29 -0.52"}, "changes_of_bonds_with_those_moves": {"O#1–Hf#2": 0.16, "O#1–Y#5": -0.19, "O#1–O#6": 0.71, "O#1–O#7": -0.35, "O#1–O#8": 0.41, "O#1–O#9": 0.75, "O#1–O#10": -0.16}, "isotopes_in_r²SCAN": [{"change": "¹⁸O in place of ¹⁶O at O#9", "no_value": "It then mixes with other modes, or no longer counts as local."}], "by_method_cm⁻¹": {"r²SCAN": 629, "HSE06": 628, "PBEsol": 604, "RPBE": 620}, "methods'_range_as_%_of_their_mean": 3.9}], "light_atoms_in_r²SCAN": [{"atom": "O#1", "neighbours_Å": {"Hf#2": 2.057, "Y#3": 2.252, "Y#4": 2.266, "Y#5": 2.288, "O#6": 2.492, "O#7": 2.528, "O#8": 2.577, "O#9": 2.649, "O#10": 2.711, "O#11": 2.715}, "principal_axes": [{"axis": "0.63 -0.68 0.38", "force_constant_eV/Å²": 18.7, "own_wavenumber_cm⁻¹": 564, "quartiles_cm⁻¹": [470, 570, 680]}, {"axis": "-0.64 -0.17 0.75", "force_constant_eV/Å²": 14.9, "own_wavenumber_cm⁻¹": 503, "quartiles_cm⁻¹": [370, 500, 620]}, {"axis": "-0.44 -0.72 -0.54", "force_constant_eV/Å²": 10.4, "own_wavenumber_cm⁻¹": 421, "quartiles_cm⁻¹": [300, 370, 540]}]}], "bonds_by_method_Å": {"O#1–Hf#2": {"r²SCAN": 2.057, "HSE06": 2.045, "PBEsol": 2.061, "RPBE": 2.072}}, "host_crystal": {"primitive_cell_Å": ["5.3045 5.3045 5.3045", "5.3045 -5.3045 -5.3045", "-5.3045 5.3045 -5.3045"], "supercell_matrices": {"80 sites": [[1, 0, 1], [0, 1, 1], [-1, -1, 0]]}}, "run_times": ["r²SCAN relaxation, force constants and local modes, in VASP, in the small cell (81 atoms): 8,699 s on 16 vCPUs (AMD EPYC).", "HSE06 relaxation and displacements, in VASP, in the small cell (81 atoms): 6,614 s on 32 vCPUs (Intel Xeon).", "PBEsol relaxation and displacements, in VASP, in the small cell (81 atoms): 1,524 s on 16 vCPUs (Intel Xeon).", "RPBE relaxation and displacements, in VASP, in the small cell (81 atoms): 943 s on 16 vCPUs (Intel Xeon).", "r²SCAN single point at another spin, in VASP, in the small cell (81 atoms): 294 s on 16 vCPUs (AMD EPYC)."]}